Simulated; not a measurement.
{"subject": "Segregation of Si to the Σ9 (221)[1-10] symmetric tilt boundary of Rh (fcc)", "series": ["Guests at the Σ9 (221)[1-10] symmetric tilt boundary of Rh (fcc), in which the guest changes", "Si at the grain boundaries of Rh (fcc), in which the boundary changes", "Si at the Σ9 (221)[1-10] symmetric tilt boundary of fcc metals, in which the host changes"], "method": "Plane-wave PAW r²SCAN, at a cutoff of 450 eV, with no spin–orbit coupling, zero-point energy or entropy. The periodic cell has 152 sites and one guest for every 0.87 nm² of the boundary, 9.7 Å from its images. Its size is fixed, and its second boundary, whose atoms are held, is 12.3 Å away. The learned potential PET-MAD proposed forms at the boundary from 56 starts. r²SCAN relaxed 7 of those forms, mostly the likeliest to be lowest. The perfect crystal, in a cell of 108 sites, was searched likewise. The starts had the guest both on sites and in holes, and an atom that it replaces goes to the perfect crystal. A guest beside a vacancy wasn't tried, and a large one may lie lower there. Relaxations ran to 0.015 eV/Å, looser than the program's default, on 4 k-points with a Gaussian smearing of 0.25 eV. Each energy is a single point on 28 k-points, at a smearing of 0.15 eV, with a search for lower electronic states, extrapolated to no smearing. In those the program solves a few k-points and interpolates to the rest, which isn't its default, and the search's trials take a coarser mesh. The other cells' meshes are about as dense. The other methods are such single points on r²SCAN's lowest structures, scaled to their own volume of Rh: PBEsol (360 eV, lengths × 0.9943) and RPBE (360 eV, lengths × 1.0142). Neighbours are an element's atoms up to 1.25 times as far as its nearest. A segregation energy is a form's energy less that of the guest's lowest form in the perfect crystal, so a negative one means that the boundary binds it. Whether the guest would dissolve or precipitate isn't tested.", "known_errors": "In our tests on 14 cases in metals, twice the area moved the lowest segregation energy by 0.04 eV on average (6% of the mean size, and at most 0.20 eV), and the change in the work of separation by 0.05 eV on average (5% of the mean size, and at most 0.39 eV). Harder searches on other potentials found a form over 0.05 eV lower, in the bulk or at the boundary, in none of 40 random cases, and on the faces in 1 of 40.", "lab_check": "This sort missed its lab check, of segregation energies in metals. Differences between guests' enthalpies in one metal were off by 0.43 eV, or 139% of their measured size. The median of three of our higher-energy boundaries stood for a polycrystal. Ours is the lowest site's energy at 0 K, while a measurement is made hot, and averages over many sites.", "clean_boundary": {"method": "r²SCAN", "crystal": "fcc", "sigma": 9, "disorientation_deg": 38.94, "energy_J_m2": 1.179, "excess_volume_A": 0.27, "work_of_separation_J_m2": 3.84, "roomiest_hole_radius_A": 2.08, "roomiest_hole_radius_in_the_bulk_A": 1.9, "repeat_in_coincidence_cells": 1, "found_by": "A search of 1,850 trials on interatomic potentials, ranked by the learned PET-MAD, varied the grains' slide, the boundary's number of atoms and its repeat, at the crystal's composition. r²SCAN relaxed the lowest candidates, and this is the lowest of those that ended soundly, or the simplest that ties with it."}, "in_the_perfect_crystal": [{"form": "in place of Rh", "r²SCAN": {"site_without_the_guest": {"neighbours": "12 Rh at a mean 2.69 Å", "Voronoi_volume_A3": 13.7}, "guest_to_neighbours_A": {"Rh": [2.66, 2.66, 2.66, 2.66, 2.66, 2.66, 2.66, 2.66, 2.66, 2.66, 2.66, 2.66]}, "guest_Voronoi_volume_A3": 13.3, "largest_move_of_the_host_A": 0.03, "guest_Bader_charge_e": 0.66}}], "at_the_boundary": [{"form": "in place of Rh, 0.6 Å from the plane", "such_places_per_nm2": 9.23, "r²SCAN": {"site_without_the_guest": {"neighbours": "10 Rh at a mean 2.63 Å", "Voronoi_volume_A3": 14.1}, "guest_to_neighbours_A": {"Rh": [2.36, 2.46, 2.46, 2.51, 2.56, 2.56, 2.6, 2.6, 2.74, 2.75]}, "guest_Voronoi_volume_A3": 12.7, "largest_move_of_the_host_A": 0.26, "guest_Bader_charge_e": 0.87, "segregation_energy_eV": -0.55}}, {"form": "interstitial, 0.5 Å from the plane", "such_places_per_nm2": 9.23, "r²SCAN": {"nearest_site_of_the_clean_cell_A": 2.02, "guest_to_neighbours_A": {"Rh": [2.22, 2.28, 2.28, 2.34, 2.42, 2.42, 2.5, 2.51]}, "guest_Voronoi_volume_A3": 11.4, "largest_move_of_the_host_A": 0.21, "guest_Bader_charge_e": 1.49, "segregation_energy_eV": -0.52}}, {"form": "in place of Rh, 1.1 Å from the plane (the roomiest site)", "such_places_per_nm2": 9.23, "r²SCAN": {"site_without_the_guest": {"neighbours": "10 Rh at a mean 2.66 Å", "Voronoi_volume_A3": 14.9}, "guest_to_neighbours_A": {"Rh": [2.41, 2.52, 2.53, 2.54, 2.55, 2.55, 2.68, 2.68, 2.81, 2.81]}, "guest_Voronoi_volume_A3": 13.9, "largest_move_of_the_host_A": 0.21, "guest_Bader_charge_e": 0.8, "segregation_energy_eV": -0.22}}, {"form": "in place of Rh, 1.7 Å from the plane", "such_places_per_nm2": 9.23, "r²SCAN": {"site_without_the_guest": {"neighbours": "12 Rh at a mean 2.74 Å", "Voronoi_volume_A3": 14.6}, "guest_to_neighbours_A": {"Rh": [2.59, 2.59, 2.6, 2.61, 2.62, 2.62, 2.63, 2.69, 2.7, 2.76, 2.77]}, "guest_Voronoi_volume_A3": 14.0, "largest_move_of_the_host_A": 0.1, "guest_Bader_charge_e": 0.62, "segregation_energy_eV": -0.04}}, {"form": "in place of Rh, 3.6 Å from the plane", "such_places_per_nm2": 9.23, "r²SCAN": {"site_without_the_guest": {"neighbours": "12 Rh at a mean 2.69 Å", "Voronoi_volume_A3": 13.8}, "guest_to_neighbours_A": {"Rh": [2.54, 2.62, 2.63, 2.63, 2.63, 2.67, 2.67, 2.67, 2.68, 2.73, 2.75, 2.75]}, "guest_Voronoi_volume_A3": 13.3, "largest_move_of_the_host_A": 0.08, "guest_Bader_charge_e": 0.71, "segregation_energy_eV": -0.04}}, {"form": "in place of Rh, 3.0 Å from the plane (the tightest site)", "such_places_per_nm2": 9.23, "r²SCAN": {"site_without_the_guest": {"neighbours": "12 Rh at a mean 2.68 Å", "Voronoi_volume_A3": 13.6}, "guest_to_neighbours_A": {"Rh": [2.56, 2.61, 2.63, 2.63, 2.64, 2.64, 2.65, 2.65, 2.68, 2.68, 2.7, 2.71]}, "guest_Voronoi_volume_A3": 13.1, "largest_move_of_the_host_A": 0.06, "guest_Bader_charge_e": 0.68, "segregation_energy_eV": -0.02}}, {"form": "in place of Rh, 2.4 Å from the plane", "such_places_per_nm2": 9.23, "r²SCAN": {"site_without_the_guest": {"neighbours": "11 Rh at a mean 2.67 Å", "Voronoi_volume_A3": 14.4}, "guest_to_neighbours_A": {"Rh": [2.57, 2.57, 2.58, 2.59, 2.62, 2.62, 2.67, 2.68, 2.69, 2.73, 2.74]}, "guest_Voronoi_volume_A3": 13.8, "largest_move_of_the_host_A": 0.09, "guest_Bader_charge_e": 0.67, "segregation_energy_eV": -0.01}}], "lowest_form": {"segregation_energy_eV": {"r²SCAN": -0.55, "PBEsol": -0.56, "RPBE": -0.54}, "agreement": "The methods agree on the sign. In r²SCAN, PBEsol and RPBE the boundary binds the guest. They span 0.02 eV, or 4% of the largest."}, "cohesion": {"method": "The cell is parted at the weakest cut that was found for the clean boundary (others may be as weak) by 13 Å of vacuum, with a dipole correction, and relaxed. The change in the work of separation is the guest's energy on the faces less that in its lowest form at the boundary (Rice and Wang's measure), so a positive one strengthens it and a negative one embrittles it. This is ideal brittle parting, with no plasticity, and it matters only as far as the guest gathers there. r²SCAN relaxed 3 of the potential's forms on the faces.", "lab_check": "This sort passed its lab check, of the sign of a guest's effect on cohesion in metals. Most of those measurements are loose, and the size of the change is unchecked.", "doubts": ["Some of these results are doubtful; see the notes after them."], "with_the_guest_in_its_lowest_form_on_or_just_under_either_face": {"form": "in place of Rh, 0.2 Å beneath the outermost plane of a face", "r²SCAN": {"site_without_the_guest": {"neighbours": "7 Rh at a mean 2.64 Å"}, "guest_to_neighbours_A": {"Rh": [2.39, 2.52, 2.52, 2.52, 2.52, 2.62, 2.63]}, "largest_move_of_the_host_A": 0.08, "guest_Bader_charge_e": 0.59, "change_in_work_function_eV": 0.02, "segregation_energy_eV": -0.97}, "change_in_work_of_separation_eV_per_guest": {"r²SCAN": -0.42, "PBEsol": -0.44, "RPBE": -0.3}, "at_this_coverage": {"r²SCAN": {"J_m2": -0.08, "percent_of_the_clean_work": -2.0}}, "agreement": "The methods agree on the sign. In r²SCAN, PBEsol and RPBE it lowers the work of separation of the boundary. They span 0.14 eV, or 32% of the largest."}, "with_the_guest_left_where_that_cut_finds_it": "the same form", "notes_on_the_results": {"doubts": ["In r²SCAN, on the faces, the cell without the guest is magnetic, which may be an artefact."]}}, "structure": {"about": "The lowest form at the boundary, relaxed in r²SCAN, in Å, from the guest outwards. The boundary is normal to z.", "cell": [[5.375, 8.062, 0.0], [-5.375, 8.062, 0.0], [0.0, 0.0, 24.61]], "atoms": "Si 0.00 0.00 0.00; Rh 0.00 1.88 1.43; Rh -1.35 -2.00 -0.45; Rh 1.35 -2.01 -0.45; Rh 0.00 -0.76 -2.39; Rh 1.32 -0.43 2.14; Rh -1.34 -0.43 2.15; Rh 1.33 1.47 -1.69; Rh -1.33 1.47 -1.68; Rh 2.73 0.12 0.02; Rh -2.75 0.12 0.02; Rh 2.69 -0.77 -2.42; Rh -2.69 -0.77 -2.42; Rh 2.69 1.95 1.70; Rh -2.70 1.95 1.70; Rh -0.01 3.69 -1.10; Rh 0.00 -2.59 2.94; Rh 0.00 0.97 4.10; Rh 1.34 -3.97 1.12; Rh -1.35 -3.97 1.12; Rh 1.34 -3.01 -3.01; Rh -1.35 -3.01 -3.01; Rh 1.34 4.11 1.12; Rh -1.35 4.10 1.12; Rh 0.00 -4.36 -1.11; Rh 1.34 0.58 -4.30; Rh -1.34 0.58 -4.30; Rh 0.00 2.81 -3.64; Rh 4.02 -0.41 2.25; Rh -4.04 -0.41 2.25; Rh 4.03 1.50 -1.79; Rh -4.04 1.50 -1.79; Rh 2.68 3.68 -1.11; Rh -2.69 3.68 -1.11; Rh 2.68 -2.59 2.93; Rh -2.69 -2.59 2.94; Rh -1.34 3.22 3.57; Rh 1.33 3.22 3.58; Rh 2.68 0.98 4.17; Rh -2.68 0.98 4.17; Rh 1.34 -1.24 4.80; Rh -1.34 -1.24 4.80; Rh 0.00 -1.68 -4.93; Rh 2.68 2.82 -3.66; Rh -2.69 2.82 -3.66; Rh 2.68 -1.68 -4.93; Rh -2.69 -1.68 -4.93; Rh 4.03 0.58 -4.32; Rh -4.03 0.58 -4.32; Rh 1.34 5.04 -3.03; Rh -1.35 5.04 -3.03; Rh 1.34 6.00 -0.51; Rh 1.34 -4.83 3.59; Rh -1.34 6.00 -0.51; Rh -1.35 -4.83 3.59; Rh -0.01 5.48 2.94; Rh 0.00 -6.12 1.70; Rh 0.00 -5.23 -3.66; Rh 4.02 -1.24 4.82; Rh -4.03 -1.24 4.82; Rh 0.00 -3.48 5.47; Rh 0.00 1.93 -6.19; Rh 1.33 2.32 6.07; Rh -1.34 2.32 6.07; Rh 0.00 0.11 6.70; Rh 1.35 -3.91 -5.56; Rh -1.35 -3.91 -5.56; Rh 1.34 -0.32 -6.81; Rh -1.35 -0.32 -6.81; Rh 2.69 -3.48 5.47; Rh -2.69 -3.48 5.47; Rh 2.68 1.94 -6.20; Rh -2.69 1.94 -6.20; Rh 1.34 4.16 -5.57; Rh -1.34 4.16 -5.57; Rh 0.00 4.58 5.47; Rh 2.68 0.10 6.72; Rh -2.69 0.10 6.72; Rh 0.00 7.29 -2.43; Rh 1.34 -2.12 7.35; Rh -1.35 -2.11 7.35; Rh 0.00 -2.57 -7.46; Rh 4.03 -0.32 -6.82; Rh -4.03 -0.32 -6.82; Rh -0.01 -7.95 0.03; Rh 0.00 6.38 -4.94; Rh 0.00 -7.08 4.19; Rh 2.68 -2.57 -7.47; Rh -2.69 -2.57 -7.47; Rh 1.34 -5.74 6.09; Rh -1.35 -5.74 6.09; Rh 0.00 -6.13 -6.20; Rh 0.00 1.02 -8.71; Rh 0.00 3.69 7.97; Rh 1.34 3.27 -8.11; Rh -1.34 3.27 -8.11; Rh 1.34 1.45 8.63; Rh -1.35 1.45 8.63; Rh 0.00 -4.38 7.96; Rh 2.68 1.02 -8.71; Rh -2.69 1.02 -8.71; Rh 2.68 3.69 7.97; Rh -2.69 3.69 7.97; Rh 0.00 5.50 -7.48; Rh 0.00 -0.77 9.26; Rh 1.34 -4.79 -8.11; Rh -1.35 -4.79 -8.11; Rh 1.34 -1.23 -9.35; Rh -1.35 -1.23 -9.35; Rh 1.34 5.95 7.36; Rh -1.35 5.95 7.36; Rh 4.02 1.45 8.63; Rh -4.03 1.45 8.63; Rh 2.68 -0.77 9.27; Rh -2.69 -0.77 9.27; Rh 4.03 -1.23 -9.36; Rh -4.03 -1.23 -9.36; Rh 1.34 -3.02 9.86; Rh -1.35 -3.02 9.86; Rh 0.00 -7.96 6.73; Rh 0.00 -3.42 -10.04; Rh 0.00 2.79 10.51; Rh 2.69 -3.42 -10.04; Rh -2.69 -3.42 -10.04; Rh 1.34 2.31 -10.63; Rh -1.35 2.31 -10.63; Rh 0.00 4.64 -10.04; Rh 1.34 5.04 9.87; Rh -1.35 5.04 9.87; Rh 0.00 0.15 -11.18; Rh 0.00 -7.04 -8.71; Rh 2.68 2.79 10.51; Rh -2.69 2.79 10.51; Rh 1.34 0.61 11.20; Rh -1.35 0.61 11.20; Rh 2.69 0.15 -11.18; Rh -2.69 0.15 -11.18; Rh 0.00 -5.27 10.51; Rh 0.00 7.29 9.27; Rh 0.00 -1.72 11.78; Rh 4.03 0.61 11.20; Rh -4.03 0.61 11.20; Rh 1.34 -5.75 -10.63; Rh -1.35 -5.75 -10.63; Rh 2.69 -1.72 11.78; Rh -2.69 -1.72 11.78; Rh 1.34 -3.88 -12.27; Rh -1.35 -3.88 -12.27; Rh 1.34 4.18 -12.27; Rh -1.35 4.18 -12.27; Rh 0.00 6.34 11.78; Rh 0.00 -7.91 -11.18"}, "run_times": ["relaxations with the learned potential PET-MAD, which propose the guest's sites, 3 runs (108 to 152 atoms): 111 to 362 s each on 16 vCPUs (AMD EPYC).", "r²SCAN relaxation, 12 runs (108 to 153 atoms): 100 to 817 s each on 8 vCPUs (AMD EPYC, Intel Xeon).", "r²SCAN single point, with a search for lower electronic states, in the DFT code, 4 runs (108 to 152 atoms): 33 to 67 s each on one H200.", "PBEsol stresses of the perfect crystal, for its lattice, in the DFT code (1 atoms): 6 s on 16 vCPUs (AMD EPYC).", "PBEsol single point, with a search for lower electronic states, in the DFT code, 2 runs (108 atoms): 144 to 191 s each on 8 vCPUs (AMD EPYC).", "RPBE stresses of the perfect crystal, for its lattice, in the DFT code (1 atoms): 5 s on 16 vCPUs (AMD EPYC).", "RPBE single point, with a search for lower electronic states, in the DFT code, 2 runs (108 atoms): 247 to 358 s each on 8 vCPUs (AMD EPYC).", "r²SCAN single point, with a search for lower electronic states, in the DFT code, 8 runs (152 to 153 atoms): 867 to 1,480 s each on 16 vCPUs (AMD EPYC).", "PBEsol single point, with a search for lower electronic states, in the DFT code, 4 runs (152 atoms): 22 to 24 s each on one H200.", "RPBE single point, with a search for lower electronic states, in the DFT code, 4 runs (152 atoms): 24 to 31 s each on one H200.", "r²SCAN relaxation, 5 runs (152 to 153 atoms): 31 to 47 s each on one H200."]}